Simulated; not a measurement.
{"series": "Selective deposition: each precursor on a layer of SiMe₃(NEt₂) [(diethylamino)trimethylsilane] on amorphous SiO₂ with 4.1 OH per nm²", "what_changes": "the precursor", "about": "These values are gathered from the members' own records, and the series may have further members that aren't given here. A pair of members is compared in the methods that have both. The methods disagree on it if two put it in opposite orders, each by more than any stated margin, and it's otherwise too close to tell if one is within that margin. Signs are counted likewise. A percentage is null where the mean size is within the margin. Agreement between methods doesn't show that they're right.", "quantities": [{"quantity": "the whole precursor's adsorption energy on the full layer, in eV", "methods_and_checks": ["Plane-wave PAW DFT on slabs in the DFT code. Learned potentials proposed the structures, r²SCAN+rVV10 converged them, and any other method is a single point on those. Energies have no zero-point terms. Each member has the fastest of its searched reactions, by transition-state theory at 250 °C and 10 Pa, so the sort can change along the series. A product can fall back until its by-product leaves, or until a further step uses it up, which is assumed to take a second. An H atom that splits off an arriving molecule on a metal is assumed not to return. The layer is one packing in a small periodic cell, on an ideal slab, and a missing molecule repeats in every cell. A real layer has a range of gaps, and boundaries and dirt, and can spread aside to make room. A co-reactant can also change it, as by hydrolysing a silane's remaining ligands. So these numbers don't say whether a real film grows. No barrier in a layer has been checked against a measurement. Forty cases on layers were searched again, from another seed and with twice the effort. In r²SCAN+rVV10, 76 bound states moved by 0.06 eV on average (5% of the binding), and three were lower by 0.2 to 0.9 eV. 126 reactions' tops moved by 0.15 eV (13% of their mean distance from the gas's level): 12 were lower by 0.2 to 1.3 eV, and 14 higher by 0.2 to 1.0. So the fastest rate at 250 °C moved over a hundredfold on 17 of 75 faces. Both searches share their potentials and their rules for sites, and can miss the same path. These are calculated steps on ideal slabs, and no forecast of whether or where a film grows, even where the methods agree. A rule that we built on such steps called 22 of 50 published cases of selective deposition rightly (44%), where always saying “no selectivity” gets 25."], "members": [{"member": "MoO₂Cl₂ [dichlorodioxomolybdenum]", "r²SCAN+rVV10": -0.47, "rev-vdW-DF2": -0.38, "optB88-vdW": -0.61, "HSE06-D3(BJ)": -0.61, "ωB97M-V": -0.52}, {"member": "Ru(EtCp)₂ [bis(ethylcyclopentadienyl)ruthenium]", "r²SCAN+rVV10": -0.61, "rev-vdW-DF2": -0.53, "optB88-vdW": -0.86, "HSE06-D3(BJ)": -0.65, "ωB97M-V": -0.75}], "agreement": {"margin": 0.1, "all methods": {"on_each_member's_sign": {"agree": 2, "disagree": 0}, "on_each_pair's_order": {"agree": 0, "disagree": 0, "too_close_to_tell": 1}}, "rev-vdW-DF2 against r²SCAN+rVV10": {"on_each_member's_sign": {"agree": 2, "disagree": 0}, "on_each_pair's_order": {"agree": 1, "disagree": 0}, "mean_difference": 0.085, "mean_absolute_difference_as_percent_of_the_mean_size": 15.7, "mean_absolute_difference_in_changes_between_members_as_percent_of_their_mean_size": 7.1}, "optB88-vdW against r²SCAN+rVV10": {"on_each_member's_sign": {"agree": 2, "disagree": 0}, "on_each_pair's_order": {"agree": 1, "disagree": 0}, "mean_difference": -0.195, "mean_absolute_difference_as_percent_of_the_mean_size": 36.1, "mean_absolute_difference_in_changes_between_members_as_percent_of_their_mean_size": 78.6}, "HSE06-D3(BJ) against r²SCAN+rVV10": {"on_each_member's_sign": {"agree": 2, "disagree": 0}, "on_each_pair's_order": {"agree": 0, "disagree": 0, "too_close_to_tell": 1}, "mean_difference": -0.09, "mean_absolute_difference_as_percent_of_the_mean_size": 16.7, "mean_absolute_difference_in_changes_between_members_as_percent_of_their_mean_size": 71.4}, "ωB97M-V against r²SCAN+rVV10": {"on_each_member's_sign": {"agree": 2, "disagree": 0}, "on_each_pair's_order": {"agree": 1, "disagree": 0}, "mean_difference": -0.095, "mean_absolute_difference_as_percent_of_the_mean_size": 17.6, "mean_absolute_difference_in_changes_between_members_as_percent_of_their_mean_size": 64.3}}}, {"quantity": "the energy of the fastest reaction's top on the full layer, from the reactants, in eV", "methods_and_checks": ["Plane-wave PAW DFT on slabs in the DFT code. Learned potentials proposed the structures, r²SCAN+rVV10 converged them, and any other method is a single point on those. Energies have no zero-point terms. Each member has the fastest of its searched reactions, by transition-state theory at 250 °C and 10 Pa, so the sort can change along the series. A product can fall back until its by-product leaves, or until a further step uses it up, which is assumed to take a second. An H atom that splits off an arriving molecule on a metal is assumed not to return. The layer is one packing in a small periodic cell, on an ideal slab, and a missing molecule repeats in every cell. A real layer has a range of gaps, and boundaries and dirt, and can spread aside to make room. A co-reactant can also change it, as by hydrolysing a silane's remaining ligands. So these numbers don't say whether a real film grows. No barrier in a layer has been checked against a measurement. Forty cases on layers were searched again, from another seed and with twice the effort. In r²SCAN+rVV10, 76 bound states moved by 0.06 eV on average (5% of the binding), and three were lower by 0.2 to 0.9 eV. 126 reactions' tops moved by 0.15 eV (13% of their mean distance from the gas's level): 12 were lower by 0.2 to 1.3 eV, and 14 higher by 0.2 to 1.0. So the fastest rate at 250 °C moved over a hundredfold on 17 of 75 faces. Both searches share their potentials and their rules for sites, and can miss the same path. These are calculated steps on ideal slabs, and no forecast of whether or where a film grows, even where the methods agree. A rule that we built on such steps called 22 of 50 published cases of selective deposition rightly (44%), where always saying “no selectivity” gets 25."], "members": [{"member": "MoO₂Cl₂ [dichlorodioxomolybdenum]", "note": "O–H* + MoO₂Cl₂ → O–MoO₂Cl* + HCl.", "r²SCAN+rVV10": 0.72, "rev-vdW-DF2": 0.99, "optB88-vdW": 0.71, "HSE06-D3(BJ)": 0.7, "ωB97M-V": 0.68}, {"member": "Ru(EtCp)₂ [bis(ethylcyclopentadienyl)ruthenium]", "note": "O–[C₃H₉Si]* + Ru(EtCp)₂ → O–Ru(EtCp)* + [C₃H₉Si]EtCp, where the inhibitor's group is in square brackets. Its top is a constrained structure, and no saddle.", "r²SCAN+rVV10": 2.21, "rev-vdW-DF2": 2.26, "optB88-vdW": 2.03, "HSE06-D3(BJ)": 2.27, "ωB97M-V": 2.11}], "agreement": {"margin": 0.1, "all methods": {"on_each_member's_sign": {"agree": 2, "disagree": 0}, "on_each_pair's_order": {"agree": 1, "disagree": 0}}, "rev-vdW-DF2 against r²SCAN+rVV10": {"on_each_member's_sign": {"agree": 2, "disagree": 0}, "on_each_pair's_order": {"agree": 1, "disagree": 0}, "mean_difference": 0.16, "mean_absolute_difference_as_percent_of_the_mean_size": 10.9, "mean_absolute_difference_in_changes_between_members_as_percent_of_their_mean_size": 14.8}, "optB88-vdW against r²SCAN+rVV10": {"on_each_member's_sign": {"agree": 2, "disagree": 0}, "on_each_pair's_order": {"agree": 1, "disagree": 0}, "mean_difference": -0.095, "mean_absolute_difference_as_percent_of_the_mean_size": 6.5, "mean_absolute_difference_in_changes_between_members_as_percent_of_their_mean_size": 11.4}, "HSE06-D3(BJ) against r²SCAN+rVV10": {"on_each_member's_sign": {"agree": 2, "disagree": 0}, "on_each_pair's_order": {"agree": 1, "disagree": 0}, "mean_difference": 0.02, "mean_absolute_difference_as_percent_of_the_mean_size": 2.7, "mean_absolute_difference_in_changes_between_members_as_percent_of_their_mean_size": 5.4}, "ωB97M-V against r²SCAN+rVV10": {"on_each_member's_sign": {"agree": 2, "disagree": 0}, "on_each_pair's_order": {"agree": 1, "disagree": 0}, "mean_difference": -0.07, "mean_absolute_difference_as_percent_of_the_mean_size": 4.8, "mean_absolute_difference_in_changes_between_members_as_percent_of_their_mean_size": 4.0}}}, {"quantity": "the whole precursor's adsorption energy on the layer with one molecule missing, in eV", "methods_and_checks": ["Plane-wave PAW DFT on slabs in the DFT code. Learned potentials proposed the structures, r²SCAN+rVV10 converged them, and any other method is a single point on those. Energies have no zero-point terms. Each member has the fastest of its searched reactions, by transition-state theory at 250 °C and 10 Pa, so the sort can change along the series. A product can fall back until its by-product leaves, or until a further step uses it up, which is assumed to take a second. An H atom that splits off an arriving molecule on a metal is assumed not to return. The layer is one packing in a small periodic cell, on an ideal slab, and a missing molecule repeats in every cell. A real layer has a range of gaps, and boundaries and dirt, and can spread aside to make room. A co-reactant can also change it, as by hydrolysing a silane's remaining ligands. So these numbers don't say whether a real film grows. No barrier in a layer has been checked against a measurement. Forty cases on layers were searched again, from another seed and with twice the effort. In r²SCAN+rVV10, 76 bound states moved by 0.06 eV on average (5% of the binding), and three were lower by 0.2 to 0.9 eV. 126 reactions' tops moved by 0.15 eV (13% of their mean distance from the gas's level): 12 were lower by 0.2 to 1.3 eV, and 14 higher by 0.2 to 1.0. So the fastest rate at 250 °C moved over a hundredfold on 17 of 75 faces. Both searches share their potentials and their rules for sites, and can miss the same path. These are calculated steps on ideal slabs, and no forecast of whether or where a film grows, even where the methods agree. A rule that we built on such steps called 22 of 50 published cases of selective deposition rightly (44%), where always saying “no selectivity” gets 25."], "members": [{"member": "MoO₂Cl₂ [dichlorodioxomolybdenum]", "r²SCAN+rVV10": -0.56, "rev-vdW-DF2": -0.41, "optB88-vdW": -0.62, "HSE06-D3(BJ)": -0.63, "ωB97M-V": -0.61}, {"member": "Ru(EtCp)₂ [bis(ethylcyclopentadienyl)ruthenium]", "r²SCAN+rVV10": -0.82, "rev-vdW-DF2": -0.75, "optB88-vdW": -1.1, "HSE06-D3(BJ)": -0.92, "ωB97M-V": -0.94}], "agreement": {"margin": 0.1, "all methods": {"on_each_member's_sign": {"agree": 2, "disagree": 0}, "on_each_pair's_order": {"agree": 1, "disagree": 0}}, "rev-vdW-DF2 against r²SCAN+rVV10": {"on_each_member's_sign": {"agree": 2, "disagree": 0}, "on_each_pair's_order": {"agree": 1, "disagree": 0}, "mean_difference": 0.11, "mean_absolute_difference_as_percent_of_the_mean_size": 15.9, "mean_absolute_difference_in_changes_between_members_as_percent_of_their_mean_size": 30.8}, "optB88-vdW against r²SCAN+rVV10": {"on_each_member's_sign": {"agree": 2, "disagree": 0}, "on_each_pair's_order": {"agree": 1, "disagree": 0}, "mean_difference": -0.17, "mean_absolute_difference_as_percent_of_the_mean_size": 24.6, "mean_absolute_difference_in_changes_between_members_as_percent_of_their_mean_size": 84.6}, "HSE06-D3(BJ) against r²SCAN+rVV10": {"on_each_member's_sign": {"agree": 2, "disagree": 0}, "on_each_pair's_order": {"agree": 1, "disagree": 0}, "mean_difference": -0.085, "mean_absolute_difference_as_percent_of_the_mean_size": 12.3, "mean_absolute_difference_in_changes_between_members_as_percent_of_their_mean_size": 11.5}, "ωB97M-V against r²SCAN+rVV10": {"on_each_member's_sign": {"agree": 2, "disagree": 0}, "on_each_pair's_order": {"agree": 1, "disagree": 0}, "mean_difference": -0.085, "mean_absolute_difference_as_percent_of_the_mean_size": 12.3, "mean_absolute_difference_in_changes_between_members_as_percent_of_their_mean_size": 26.9}}}, {"quantity": "the energy of the fastest reaction's top on the layer with one molecule missing, from the reactants, in eV", "methods_and_checks": ["Plane-wave PAW DFT on slabs in the DFT code. Learned potentials proposed the structures, r²SCAN+rVV10 converged them, and any other method is a single point on those. Energies have no zero-point terms. Each member has the fastest of its searched reactions, by transition-state theory at 250 °C and 10 Pa, so the sort can change along the series. A product can fall back until its by-product leaves, or until a further step uses it up, which is assumed to take a second. An H atom that splits off an arriving molecule on a metal is assumed not to return. The layer is one packing in a small periodic cell, on an ideal slab, and a missing molecule repeats in every cell. A real layer has a range of gaps, and boundaries and dirt, and can spread aside to make room. A co-reactant can also change it, as by hydrolysing a silane's remaining ligands. So these numbers don't say whether a real film grows. No barrier in a layer has been checked against a measurement. Forty cases on layers were searched again, from another seed and with twice the effort. In r²SCAN+rVV10, 76 bound states moved by 0.06 eV on average (5% of the binding), and three were lower by 0.2 to 0.9 eV. 126 reactions' tops moved by 0.15 eV (13% of their mean distance from the gas's level): 12 were lower by 0.2 to 1.3 eV, and 14 higher by 0.2 to 1.0. So the fastest rate at 250 °C moved over a hundredfold on 17 of 75 faces. Both searches share their potentials and their rules for sites, and can miss the same path. These are calculated steps on ideal slabs, and no forecast of whether or where a film grows, even where the methods agree. A rule that we built on such steps called 22 of 50 published cases of selective deposition rightly (44%), where always saying “no selectivity” gets 25."], "members": [{"member": "MoO₂Cl₂ [dichlorodioxomolybdenum]", "note": "O–H* + MoO₂Cl₂ → O–MoO₂Cl* + HCl.", "r²SCAN+rVV10": 0.22, "rev-vdW-DF2": 0.34, "optB88-vdW": 0.14, "HSE06-D3(BJ)": 0.2, "ωB97M-V": 0.31}, {"member": "Ru(EtCp)₂ [bis(ethylcyclopentadienyl)ruthenium]", "note": "O–H* + Ru(EtCp)₂ → O–Ru(EtCp)* + EtCpH.", "r²SCAN+rVV10": 1.52, "rev-vdW-DF2": 1.63, "optB88-vdW": 1.18, "HSE06-D3(BJ)": 1.75, "ωB97M-V": 1.73}], "agreement": {"margin": 0.1, "all methods": {"on_each_member's_sign": {"agree": 2, "disagree": 0}, "on_each_pair's_order": {"agree": 1, "disagree": 0}}, "rev-vdW-DF2 against r²SCAN+rVV10": {"on_each_member's_sign": {"agree": 2, "disagree": 0}, "on_each_pair's_order": {"agree": 1, "disagree": 0}, "mean_difference": 0.115, "mean_absolute_difference_as_percent_of_the_mean_size": 13.2, "mean_absolute_difference_in_changes_between_members_as_percent_of_their_mean_size": 0.8}, "optB88-vdW against r²SCAN+rVV10": {"on_each_member's_sign": {"agree": 2, "disagree": 0}, "on_each_pair's_order": {"agree": 1, "disagree": 0}, "mean_difference": -0.21, "mean_absolute_difference_as_percent_of_the_mean_size": 24.1, "mean_absolute_difference_in_changes_between_members_as_percent_of_their_mean_size": 20.0}, "HSE06-D3(BJ) against r²SCAN+rVV10": {"on_each_member's_sign": {"agree": 2, "disagree": 0}, "on_each_pair's_order": {"agree": 1, "disagree": 0}, "mean_difference": 0.105, "mean_absolute_difference_as_percent_of_the_mean_size": 14.4, "mean_absolute_difference_in_changes_between_members_as_percent_of_their_mean_size": 19.2}, "ωB97M-V against r²SCAN+rVV10": {"on_each_member's_sign": {"agree": 2, "disagree": 0}, "on_each_pair's_order": {"agree": 1, "disagree": 0}, "mean_difference": 0.15, "mean_absolute_difference_as_percent_of_the_mean_size": 17.2, "mean_absolute_difference_in_changes_between_members_as_percent_of_their_mean_size": 9.2}}}]}